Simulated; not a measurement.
{"formula": "LaNi2Ag3", "space_group": "P6/mmm", "property": "orbital make-up of the electronic states", "method": {"name": "r²SCAN, with Löwdin's projections of the states", "program": "our DFT code", "known_error": "In our tests on 61 crystals, our DFT code and VASP agreed within 0.05 eV on a centre and 1 point on a share nine times in ten, but another choice of orbitals often changes a share by 10 to 60% of itself, and typically moves a centre by 0.1 eV, or by 0.3 for an early metal's d and 0.7 for a metal's p."}, "notes": ["Our DFT code projects the states on free atoms' orbitals, made orthogonal by Löwdin's method, and our own script averages over energy, so counts and shares are approximate.", "A shell's centre is the mean energy of the middle 80% of its filled states, over all its element's atoms, and its marks are the means around their 10% and 90% points. Its count includes its share of the bonds, so a formally empty shell has one too.", "Energies are from the Fermi level, and states are counted down to −12 eV, or −17 for La 5d. A shell may have gaps between its marks, so its centre is a mean and needn't be a level. Weight in a distant band can pull a mark far out, and the centre too.", "Densities of states are of both spins, and are converged to about 5%, except beside narrow peaks and in dips. Those at the Fermi level are averaged over about 0.1 eV, so beside a steep edge they take in its tail.", "The rest of the states lies in shells that aren't named, such as most elements' outer s, or in no orbital, as between the atoms. Most metals' empty p shells aren't projected on, so their neighbours' counts and shares take in part of that weight.", "The d shell of La is wide enough to take in part of the neighbours' states, so its weight in the filled states and at the Fermi level can be too high.", "The f shell of La is empty in the free atom, so its count is mixed in from other states, and its weight in the filled states and at the Fermi level depends much on the projection."], "structure": {"cell": {"a": 5.39, "c": 4.314}, "sites": [["La", "1a", 0, 0, 0], ["Ni", "2c", "1/3", "2/3", 0], ["Ag", "3g", 0.5, 0, 0.5]], "relaxed_in": "r²SCAN", "starting_structure": "a guess, made by putting other elements into another crystal's structure, and relaxing or resizing it with learned potentials"}, "values": {"filled_shells": {"La 5d": {"electrons_per_atom": 2.3, "centre_eV": -2.49, "lower_mark_eV": -5.5, "upper_mark_eV": -0.4}, "La 4f": {"electrons_per_atom": 0.2, "centre_eV": -1.65, "lower_mark_eV": -5.0, "upper_mark_eV": -0.4}, "Ni 3d": {"electrons_per_atom": 9.0, "centre_eV": -1.19, "lower_mark_eV": -2.3, "upper_mark_eV": -0.6}, "Ag 4d": {"electrons_per_atom": 9.8, "centre_eV": -5.21, "lower_mark_eV": -6.4, "upper_mark_eV": -3.8}}, "states_at_the_fermi_level_per_eV_per_atom": 0.34, "mean_states_per_eV_per_atom_in_ranges_from_the_fermi_level": {"−1.5 to 0 eV": 1.78, "−0.3 to 0 eV": 0.37, "0 to 0.3 eV": 0.45, "0 to 1.5 eV": 0.62}, "shares_at_the_fermi_level_percent": {"La 5d": 29, "Ni 3d": 29, "Ag 4d": 7, "La 4f": 2, "the rest": 32}, "states_at_the_fermi_level_per_eV_per_atom_of_its_element": {"La 5d": 0.59, "La 4f": 0.044, "Ni 3d": 0.29, "Ag 4d": 0.049}}, "ground_state": {"method": "r²SCAN", "program": "our DFT code", "energy_above_hull_meV_per_atom": 147, "magnetic_order": "none"}, "notes_on_the_results": {"notes": ["Within 1.5 eV of the Fermi level the density of states, per eV and atom and averaged over about 0.1 eV, is highest (3.39) at −1.05 eV. It stays above half of that from −1.63 to −0.58 eV, which reaches beyond those 1.5 eV. Within 1.5 eV of the Fermi level it is lowest (0.32) at −0.05 eV."]}, "run_times": {"this_property": ["Our DFT code, r²SCAN single point with density of states (6 atoms, 8×8×8 k-mesh, 2,940-point k-mesh for the density of states): 44 s on 4 vCPUs (Intel Xeon)."]}}